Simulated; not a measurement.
{"formula": "K5BaI6", "space_group": "C2/m", "property": "Bader charges", "method": {"name": "r²SCAN+rVV10, with Bader's analysis of the density", "program": "our DFT code", "known_error": "In our tests on over 100 crystals, our DFT code's and VASP's mean charges of an element differed by 0.01 e in the median, and by about 0.3 e at most, in perchlorates, where our DFT code's match a calculation with all the electrons."}, "notes": ["A Bader charge is not an oxidation state: in a salt it's usually smaller, and in an alloy it also counts how the atoms share the space.", "Our own script averages the atoms' charges, and gives any maximum of the density on a bond between two like atoms of a non-metal or metalloid to those atoms.", "Electrons between the atoms, as in an electride, count as an atom's unless the density has a maximum there.", "The values leave out spin–orbit coupling."], "structure": {"cell": {"a": 8.577, "b": 14.834, "c": 8.582, "beta": 109.42}, "sites": [["K", "2a", 0, 0, 0], ["K", "4g", 0, 0.333, 0], ["K", "4h", 0, 0.1666, 0.5], ["Ba", "2d", 0, 0.5, 0.5], ["I", "4i", 0.2507, 0, 0.7505], ["I", "8j", 0.2498, 0.3336, 0.7496]], "relaxed_in": "r²SCAN+rVV10", "starting_structure": "a guess, made by putting other elements into another crystal's structure, and relaxing or resizing it with learned potentials"}, "values": {"mean_charges_e": {"K": 0.81, "Ba": 1.31, "I": -0.89}, "mean_basin_volumes_Å3": {"K": 22.9, "Ba": 32.6, "I": 61.3}}, "ground_state": {"method": "r²SCAN+rVV10", "program": "our DFT code", "energy_above_hull_meV_per_atom": 58, "magnetic_order": "none"}, "repeats": [{"of": "Bader's analysis", "report": ["The program critic2 divided VASP's r²SCAN+rVV10 density of our DFT code's structure among the atoms by Bader's method.", "Bader charges, in e, as each element's mean: K +0.80, Ba +1.30 and I −0.89."]}], "notes_on_the_results": {"notes": ["The remaining notes are on the crystal's structure and ground state.", "The ground state's Fermi level lies about 0.4 eV above a gap of about 4.6 eV, with 1 electron between them for every 12 atoms."]}, "run_times": {"this_property": ["Our DFT code, r²SCAN+rVV10 single point with Bader charges (12 atoms, 192 k-points): 31 s on 16 vCPUs (Intel Xeon)."]}}